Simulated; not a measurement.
{"series": "The ideal strength of D0₂₂ crystals in biaxial tension in (0 0 1)", "what_changes": "the crystal", "about": "These values are gathered from the members' own records, and the series may have further members that aren't given here. A pair of members is compared in the methods that have both. The methods disagree on it if two put it in opposite orders, each by more than any stated margin, and it's otherwise too close to tell if one is within that margin. Signs are counted likewise. A percentage is null where the mean size is within the margin. Agreement between methods doesn't show that they're right.", "quantities": [{"quantity": "the peak stress, in GPa", "methods_and_checks": ["The ideal strength is the first peak of the true stress against the engineering strain, along a path that keeps the cell's periodicity and the symmetry that the load leaves. It is an upper bound for a crystal with no defects, and real ones usually fail far below it. Each functional followed its own path in VASP 6.6.1 (a patched build). Values of this sort haven't been checked against measurements."], "members": [{"member": "D0₂₂ NbAl3", "r2SCAN": 23.5, "PBEsol": 22.3, "RPBE": 20.6}, {"member": "D0₂₂ TaAl3", "r2SCAN": 23.3, "PBEsol": 21.6, "RPBE": 20.0}], "agreement": {"margin": 0.2, "all methods": {"on_each_member's_sign": {"agree": 2, "disagree": 0}, "on_each_pair's_order": {"agree": 0, "disagree": 0, "too_close_to_tell": 1}}, "PBEsol against r2SCAN": {"on_each_member's_sign": {"agree": 2, "disagree": 0}, "on_each_pair's_order": {"agree": 0, "disagree": 0, "too_close_to_tell": 1}, "mean_difference": -1.45, "mean_absolute_difference_as_percent_of_the_mean_size": 6.2, "mean_absolute_difference_in_changes_between_members_as_percent_of_their_mean_size": null}, "RPBE against r2SCAN": {"on_each_member's_sign": {"agree": 2, "disagree": 0}, "on_each_pair's_order": {"agree": 0, "disagree": 0, "too_close_to_tell": 1}, "mean_difference": -3.1, "mean_absolute_difference_as_percent_of_the_mean_size": 13.2, "mean_absolute_difference_in_changes_between_members_as_percent_of_their_mean_size": null}}}, {"quantity": "the strain at the peak, in per cent", "methods_and_checks": ["The ideal strength is the first peak of the true stress against the engineering strain, along a path that keeps the cell's periodicity and the symmetry that the load leaves. It is an upper bound for a crystal with no defects, and real ones usually fail far below it. Each functional followed its own path in VASP 6.6.1 (a patched build). Values of this sort haven't been checked against measurements."], "members": [{"member": "D0₂₂ NbAl3", "r2SCAN": 14.0, "PBEsol": 13.3, "RPBE": 14.0}, {"member": "D0₂₂ TaAl3", "r2SCAN": 14.0, "PBEsol": 13.2, "RPBE": 14.0}], "agreement": {"margin": 2.0, "all methods": {"on_each_member's_sign": {"agree": 2, "disagree": 0}, "on_each_pair's_order": {"agree": 0, "disagree": 0, "too_close_to_tell": 1}}, "PBEsol against r2SCAN": {"on_each_member's_sign": {"agree": 2, "disagree": 0}, "on_each_pair's_order": {"agree": 0, "disagree": 0, "too_close_to_tell": 1}, "mean_difference": -0.75, "mean_absolute_difference_as_percent_of_the_mean_size": 5.4, "mean_absolute_difference_in_changes_between_members_as_percent_of_their_mean_size": null}, "RPBE against r2SCAN": {"on_each_member's_sign": {"agree": 2, "disagree": 0}, "on_each_pair's_order": {"agree": 0, "disagree": 0, "too_close_to_tell": 1}, "mean_difference": 0.0, "mean_absolute_difference_as_percent_of_the_mean_size": 0.0, "mean_absolute_difference_in_changes_between_members_as_percent_of_their_mean_size": null}}}]}